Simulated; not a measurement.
{"title": "Electromigration barriers: the Al antisite with a vacancy in OsAl", "crystal": {"formula": "OsAl", "structure": "CsCl type", "space group": "Pm-3m (221)", "r²SCAN conventional cell's edges in Å, and its angles": [2.998, 2.998, 2.998, 90.0, 90.0, 90.0]}, "method": "Plane-wave PAW DFT in our DFT code, in a periodic cell of 108 sites, at the perfect crystal's lattice at 0 K, with no spin–orbit coupling or zero-point energy. The learned potential PET-MAD proposed the starting structures, and gives none of the values. Structures and vibrations are r²SCAN's, without spin, with 0.25 eV of Gaussian smearing and k-points about 0.25 Å⁻¹ apart. Energies are single points on an interpolated mesh that is three times as fine, extrapolated from 0.15 eV of smearing to none, each with a search for lower electronic and magnetic states at 0.35 Å⁻¹. PBEsol and RPBE take those structures, scaled to their own volumes of the crystal. The smooth cutoff's middle is 540 eV in r²SCAN and 360 eV in the others. Each energy is corrected to zero pressure, by r²SCAN's stress and bulk modulus. The vibrations of form 2, form 3, the saddle of hop 7, the saddle of hop 8, the saddle of hop 9 and the saddle of hop 10 were run separately, in 44 minutes on an H100, and aren't among its listed runs.", "lab_check": "This method missed its lab check. The main method differed from the measured values of 12 energies of vacancies' formation and migration by 12% on average; 5 elements' activation energies of self-diffusion by 3% on average; 5 elements' diffusion coefficients at high temperatures by a factor of 6.9 on average (all too low); 7 tracers' activation energies in compounds by 27% on average (5 too high); and 4 tracers' diffusion coefficients in compounds by a factor of 110 on average (all too low). Those are in Al, Co, Cu, Mo, MoSi2, Ni2Si, Ni3Al, NiAl, TiAl and W, and we found no firm value for Ru, Rh or Ir. Only the compounds' tracers were outside our limits. Compounds were taken as exactly stoichiometric, though a slight excess of one element can move their energies by more than these misses.", "our_tests": "In r²SCAN, in five or six crystals of high symmetry, cells of over twice the size moved 24 single defects' formation energies by 2% on average (0.13 eV at most), and 10 vacancies' barriers by 2% (0.08 eV). One of those cells' 9 searches for an interstitial missed its lowest form, by 0.2 eV. Denser k-points moved such energies by under 1% on average, and prefactors by up to threefold. A second search, on another potential, repeated 20 of 20 defects' barriers, and VASP's single points differed on 13 by under 1% on average (0.04 eV at most). A search can still miss a lower form or route. ", "about": "As this defect travels it carries 1 Al atom with it and 2 Os atoms the other way. A migration barrier is the highest saddle of the lowest route found on which the defect advances without end, over the lowest form that has the same atoms, which needn't lie on that route. How much it carries depends on its number too, so the activation energy adds its formation energy, with atoms taken from or given to the bulk. That is an effective energy at 300 °C, with the chemical potentials that the bulk's single defects set at the exact composition. Rates are from classical harmonic transition-state theory, with the forms in equilibrium with each other, and are poor for barriers under about 0.15 eV. All methods use r²SCAN's vibrations of all the free atoms, in which any mode under 1.0 THz counts as that, but for a saddle's unstable one. Diffusion is that of a walk on the listed hops. A hop with no prefactor of its own takes that of r²SCAN's limiting one, and a form with no vibrations of its own takes the entropy of r²SCAN's lowest. The walk's count of parallel paths can be threefold off. The temperatures stand for a working chip, an accelerated test and the hottest step in making its wiring, at zero pressure. The current's force isn't calculated here. Lengths are in Å, volumes in Å³, charges in e and moments in μB. Bader charges are rough, and are left out where the program found their basins unstable.", "search": {"about": "The potential tried hops of near atoms of either element into an empty site, and of two in a chain where one alone fell back. The defect had to stay within about 5 Å across, with at most three further misplaced atoms or empty sites. It sought no saddle over 7 eV. r²SCAN screened the likely hops by single points, and refined the lowest routes by climbing-image elastic bands.", "on the potential": {"forms": 91, "elastic bands": 156}, "in r²SCAN": {"single points": 19, "relaxations": 9, "elastic bands": 13}}, "effective formation energy of its lowest form, eV": {"r²SCAN": 2.29, "PBEsol": 2.47, "RPBE": 2.2, "spread": "0.27 eV, or 12% of their mean size"}, "binding energy of form 1 against its parts far apart (Os vacancy and Al on Os's site), in eV, positive if bound": {"r²SCAN": 0.21, "PBEsol": 0.16, "RPBE": 0.16}, "supercell": [[8.993, 8.993, 0.0], [8.993, 0.0, 8.993], [8.993, -8.993, 0.0]], "perfect crystal, in r²SCAN": {"Al": {"mean Bader charge": 2.29, "mean Bader volume": 4.0}, "Os": {"mean Bader charge": -2.29, "mean Bader volume": 22.9}}, "forms, with energies over each method's lowest": [{"form": 1, "energy, eV": {"r²SCAN": 0.0, "PBEsol": 0.0, "RPBE": 0.0}, "in r²SCAN": {"parts": [{"part": "Os vacancy", "neighbours": {"Al": "4 at 2.58, 4 at 2.62, 1 at 3.17", "Os": "4 at 3.01, 1 at 3.04"}, "neighbours in the perfect cell": {"Al": "8 at 2.60", "Os": "6 at 3.00"}, "neighbours' mean Bader charges": {"Al": 2.08, "Os": -2.61}}, {"part": "Al on Os's site", "neighbours": {"Al": "4 at 2.64, 4 at 2.80", "Os": "1 at 2.76, 4 at 2.90"}, "Bader charge": 1.2, "Bader volume": 9.8}], "the parts' distances from each other, from an antisite's lattice site": [3.0], "structure": {"elements, in order": "Al55Os52", "positions": [[-0.0849, -0.0777, -0.0777], [2.985, -2.9865, 0.0026], [3.066, -0.0508, -0.0509], [3.066, -0.0507, 3.0485], [3.0659, 3.0484, -0.051], [5.9993, -6.0016, 0.0062], [6.0017, -2.9991, 0.0018], [6.0017, -2.9991, 2.9958], [5.9862, 0.0112, 0.0116], [5.9862, 0.0116, 2.9859], [6.0017, 0.0016, 5.9968], [5.9861, 2.9865, 0.0114], [5.9862, 2.9861, 2.986], [6.0017, 5.9967, 0.0018], [8.9081, -5.9176, -0.0778], [8.908, -5.9178, 3.0755], [9.0001, -3.0032, 0.015], [9.0, -3.0032, 2.9827], [9.0089, -2.9976, 5.9953], [9.0042, -0.0111, -0.0108], [9.0041, -0.0109, 3.0085], [8.9998, 0.0148, 6.0007], [9.0042, 3.0086, -0.0109], [9.0041, 3.0084, 3.0085], [8.9998, 2.9827, 6.0007], [9.0, 6.0008, 0.0151], [9.0, 6.0008, 2.9827], [12.0589, -5.9446, 3.0487], [11.978, -5.9979, 5.9842], [11.9779, -3.0089, 0.0025], [11.978, -3.0089, 2.9952], [11.9958, -2.9977, 5.9953], [11.9875, 0.0049, 0.0048], [11.9875, 0.0049, 2.9929], [11.978, 0.0024, 6.0064], [11.9874, 2.9927, 0.0048], [11.9874, 2.9927, 2.9929], [11.978, 2.9951, 6.0064], [11.978, 6.0065, 2.9951], [11.9958, 5.9953, 5.9952], [14.9948, -5.997, 5.9968], [14.9947, -2.9963, 2.9959], [14.9638, -2.9977, 5.9953], [14.9922, 0.0063, 0.0063], [14.9922, 0.0063, 2.9913], [14.9948, 0.0014, 5.994], [14.9923, 2.9913, 2.9914], [14.9948, 2.9961, 5.994], [14.9638, 5.9953, 5.9953], [18.002, -2.9976, 5.9952], [17.9011, -0.0776, 3.0754], [17.9928, 0.0149, 5.99], [17.9928, 2.9827, 5.99], [20.971, 0.0025, 5.9842], [10.32, -7.4939, 1.4987], [4.5067, -1.5085, 1.4989], [13.4999, -7.4942, 4.5063], [13.4996, -4.4869, 1.4989], [7.4936, -4.4897, 1.4988], [7.4835, -1.4748, 1.4989], [7.4964, -1.5015, 4.499], [7.5386, 1.4988, 1.4986], [7.4832, 1.4988, 4.4722], [16.4866, -7.4942, 7.4873], [7.4835, 4.4722, 1.4989], [16.4894, -4.4938, 4.4991], [16.4865, -1.5057, 1.4988], [10.5063, -4.6054, 1.4989], [10.4929, -4.4928, 4.5003], [10.4946, -1.4989, 1.4989], [10.4942, -1.4985, 4.4961], [10.493, -1.5026, 7.4904], [10.4912, 1.4987, 1.4989], [10.4943, 1.4988, 4.4966], [10.5062, 1.4988, 7.6025], [10.4945, 4.4965, 1.4989], [10.4942, 4.4961, 4.4961], [19.4859, -4.4928, 7.4903], [10.5063, 7.6029, 1.4988], [19.486, -1.5025, 4.5002], [13.5081, -4.4899, 4.5032], [13.4837, -4.5033, 7.501], [13.4837, -1.4927, 1.4989], [13.4838, -1.4921, 4.4896], [13.508, -1.5056, 7.4875], [13.4778, 1.4988, 1.4989], [13.4839, 1.4988, 4.4905], [13.4999, 1.4987, 7.4843], [13.4838, 4.4901, 1.4988], [13.4838, 4.4897, 4.4896], [13.508, 4.5032, 7.4875], [13.5081, 7.4875, 4.5031], [22.4767, -1.4921, 7.501], [16.4658, -4.4669, 7.4647], [16.4657, -1.5283, 4.5258], [16.4895, -1.5016, 7.4916], [16.5552, 1.4989, 1.4988], [16.4865, 1.4988, 4.5035], [16.4761, 1.4987, 7.5187], [16.4657, 4.526, 4.526], [16.4895, 4.4993, 7.4916], [16.4657, 7.4646, 7.4648], [19.4872, -1.4985, 7.4945], [19.4992, 1.4988, 4.3881], [19.4873, 1.4988, 7.4941], [19.4872, 4.4961, 7.4945], [22.4769, 1.4988, 7.5003]]}}}, {"form": 2, "energy, eV": {"r²SCAN": 0.12, "PBEsol": 0.07, "RPBE": 0.08}, "in r²SCAN": {"parts": ["Os vacancy", "Al on Os's site"], "the parts' distances from each other, from an antisite's lattice site": [5.19], "its vibrations' entropy over form 1's, with thermal expansion, in k": 0.5, "its share of these defects at 300 °C": 0.14}}, {"form": 3, "energy, eV": {"r²SCAN": 0.17, "PBEsol": 0.13, "RPBE": 0.13}, "in r²SCAN": {"parts": ["Os vacancy", "Al on Os's site"], "the parts' distances from each other, from an antisite's lattice site": [4.24], "its vibrations' entropy over form 1's, with thermal expansion, in k": 0.5, "its share of these defects at 300 °C": 0.08}}, {"form": 4, "energy, eV": {"r²SCAN": 1.3, "PBEsol": 1.34, "RPBE": 1.24}, "in r²SCAN": {"parts": ["Os vacancy", "Al on Os's site", "Al on Os's site", "Os on Al's site"], "the parts' distances from each other, from an antisite's lattice site": [4.24, 4.24, 2.6, 4.24, 2.6, 2.6]}}, {"form": 5, "energy, eV": {"r²SCAN": 1.43, "PBEsol": 1.43, "RPBE": 1.34}, "in r²SCAN": {"parts": ["Os vacancy", "Al on Os's site", "Al on Os's site", "Os on Al's site"], "the parts' distances from each other, from an antisite's lattice site": [3.0, 4.24, 2.6, 5.19, 2.6, 2.6]}}, {"form": 6, "energy, eV": {"r²SCAN": 1.43, "PBEsol": 1.43, "RPBE": 1.32}, "in r²SCAN": {"parts": ["Os vacancy", "Al on Os's site", "Al on Os's site", "Os on Al's site"], "the parts' distances from each other, from an antisite's lattice site": [5.19, 4.24, 2.6, 3.0, 2.6, 2.6]}}, {"form": 7, "energy, eV": {"r²SCAN": 2.26, "PBEsol": 2.2, "RPBE": 2.08}, "in r²SCAN": {"parts": ["Al vacancy", "Al on Os's site", "Al on Os's site"], "the parts' distances from each other, from an antisite's lattice site": [2.6, 2.6, 3.0]}}], "hops, with energies likewise": [{"hop": 1, "from form": 2, "to form": 2, "moves": ["Al goes 2.28 Å along about ⟨-111⟩, from Al's site to Os's site", "Al goes 2.28 Å along about ⟨-111⟩, from Os's site to Al's site"], "saddle, eV": {"r²SCAN": 1.34, "PBEsol": 1.11, "RPBE": 1.04}}, {"hop": 2, "from form": 3, "to form": 3, "moves": ["Al goes 2.47 Å along about ⟨1-11⟩, from Os's site to Al's site", "Al goes 2.47 Å along about ⟨-111⟩, from Al's site to Os's site"], "saddle, eV": {"r²SCAN": 1.64, "PBEsol": 1.4, "RPBE": 1.32}}, {"hop": 3, "from form": 7, "to form": 1, "moves": ["Al goes 2.54 Å along about ⟨111⟩, from Os's site to Al's site"], "saddle, eV": {"r²SCAN": 2.37, "PBEsol": 2.25, "RPBE": 2.14}}, {"hop": 4, "from form": 1, "to form": 1, "moves": ["Al goes 3.34 Å along about ⟨100⟩, from Os's site to Os's site"], "saddle, eV": {"r²SCAN": 2.72, "PBEsol": 2.63, "RPBE": 2.49}}, {"hop": 5, "from form": 6, "to form": 5, "moves": ["Al goes 2.51 Å along about ⟨-111⟩, from Al's site to Os's site", "Al goes 2.48 Å along about ⟨111⟩, from Os's site to Al's site"], "saddle, eV": {"r²SCAN": 2.89, "PBEsol": 2.65, "RPBE": 2.5}}, {"hop": 6, "from form": 4, "to form": 3, "moves": ["Al goes 2.54 Å along about ⟨1-11⟩, from Os's site to Al's site", "Os goes 2.38 Å along about ⟨11-1⟩, from Al's site to Os's site"], "saddle, eV": {"r²SCAN": 2.95, "PBEsol": 2.84, "RPBE": 2.64}, "r²SCAN Vineyard prefactor from form 1, THz": 25.0, "note": "To within 0.15 Å, its saddle is also that of this hop in another orientation, and they share its rate in the diffusion."}, {"hop": 7, "from form": 4, "to form": 4, "moves": ["Al goes 2.52 Å along about ⟨1-11⟩, from Al's site to Os's site", "Al goes 2.52 Å along about ⟨11-1⟩, from Os's site to Al's site"], "saddle, eV": {"r²SCAN": 2.91, "PBEsol": 2.7, "RPBE": 2.53}, "r²SCAN Vineyard prefactor from form 1, THz": 27.0}, {"hop": 8, "from form": 3, "to form": 1, "moves": ["Os goes 3.03 Å along about ⟨010⟩, from Os's site to Os's site"], "saddle, eV": {"r²SCAN": 3.04, "PBEsol": 3.08, "RPBE": 2.84}, "r²SCAN Vineyard prefactor from form 1, THz": 1.5}, {"hop": 9, "from form": 5, "to form": 2, "moves": ["Al goes 2.36 Å along about ⟨1-11⟩, from Os's site to Al's site", "Os goes 2.31 Å along about ⟨111⟩, from Al's site to Os's site"], "saddle, eV": {"r²SCAN": 3.0, "PBEsol": 2.88, "RPBE": 2.7}, "r²SCAN Vineyard prefactor from form 1, THz": 30.0}, {"hop": 10, "from form": 6, "to form": 7, "moves": ["Os goes 2.42 Å along about ⟨111⟩, from Al's site to Os's site"], "saddle, eV": {"r²SCAN": 2.99, "PBEsol": 2.92, "RPBE": 2.71}, "r²SCAN Vineyard prefactor from form 1, THz": 8.9}], "directions": {"in any direction": {"the hops in one period of r²SCAN's route, each in some orientation and sense": [6, 6, 7, 6, 6, 7], "limiting hop": {"r²SCAN": 6, "PBEsol": 6, "RPBE": 6}, "migration barrier, eV": {"r²SCAN": 2.95, "PBEsol": 2.84, "RPBE": 2.64, "spread": "0.31 eV, or 11% of their mean size"}, "form 1 isn't on this route, whose barrier from its own lowest form is, in eV": {"r²SCAN": 2.78, "PBEsol": 2.72, "RPBE": 2.51}, "activation energy, with its formation, eV": {"r²SCAN": 5.24, "PBEsol": 5.31, "RPBE": 4.84, "spread": "0.47 eV, or 9% of their mean size"}, "r²SCAN migration volume": 2.4, "rates": {"r²SCAN unstable mode, i THz": 2.7, "r²SCAN Vineyard prefactor from form 1, in the fixed cell, THz": 25.0, "prefactor with thermal expansion, as used, THz": 72.0, "log10 of the passages over one such saddle each way, per second, over the number of defects in the lowest form": {"100 °C": {"r²SCAN": -26.0, "PBEsol": -24.5, "RPBE": -21.8, "spread": 4.2}, "300 °C": {"r²SCAN": -12.1, "PBEsol": -11.1, "RPBE": -9.3, "spread": 2.8}, "400 °C": {"r²SCAN": -8.2, "PBEsol": -7.4, "RPBE": -5.9, "spread": 2.3}}}, "log10 of the defect's own diffusion coefficient at 300 °C, in cm²/s": {"r²SCAN": -27.8, "PBEsol": -27.0, "RPBE": -25.2}, "limiting saddle, in r²SCAN": {"moving atoms": [{"element": "Al", "off the straight line": 0.04, "neighbours": {"Al": "2 at 2.65, 1 at 2.67, 1 at 2.74, 1 at 2.75, 1 at 2.77, 1 at 2.88", "Os": "2 at 2.76, 1 at 2.79, 1 at 3.02, 1 at 3.05, 1 at 3.11, 1 at 3.17"}, "Bader charge": 1.34, "Bader volume": 8.9}, {"element": "Os", "off the straight line": 0.11, "neighbours": {"Os": "3 at 2.46", "Al": "1 at 2.61, 2 at 2.64, 2 at 3.02"}, "Bader charge": -0.92, "Bader volume": 21.0}], "structure": {"elements, in order": "Al55Os52", "positions": [[-0.0307, 0.0499, 0.0359], [4.3584, -1.6669, 1.3917], [3.0076, 0.1679, -0.0016], [2.9699, 0.0497, 3.0365], [3.0027, 3.0167, 0.0032], [6.0019, -5.9958, -0.0212], [6.1, -3.0509, -0.0469], [6.0559, -3.0315, 3.0478], [6.0219, 0.0373, -0.026], [6.0405, 0.0328, 3.0055], [6.0172, -0.0178, 5.9817], [5.9932, 2.9925, -0.0198], [5.9968, 2.9801, 3.0204], [6.0045, 6.0223, -0.0144], [9.004, -5.9816, 0.0094], [9.0081, -5.9945, 2.9908], [9.0002, -2.9966, 0.0007], [9.0029, -2.9974, 2.996], [8.9511, -3.0316, 5.9431], [8.9867, -0.0054, -0.0038], [8.9931, 0.0082, 3.0058], [8.9933, 0.0328, 5.9584], [9.0284, 3.0291, 0.028], [9.0077, 2.9867, 2.9912], [8.9787, 2.9801, 6.002], [8.831, 5.9387, 0.0498], [9.0324, 5.9684, 2.9664], [11.9894, -5.9815, 2.9949], [12.0201, -5.9958, 5.9969], [11.9994, -2.9847, -0.0006], [11.9982, -2.9966, 2.9986], [12.0457, -3.0509, 5.8991], [12.0161, -0.0112, -0.0173], [12.0027, -0.0054, 3.0122], [12.0249, 0.0373, 5.9769], [12.0435, 2.8569, -0.0445], [11.9709, 3.0292, 2.9704], [12.0186, 2.9926, 6.0057], [11.9491, 5.9389, 3.1677], [12.0132, 6.0223, 5.9943], [14.9717, -5.9569, 6.02], [14.9836, -2.9685, 3.0124], [14.9864, -3.0045, 6.0054], [15.0066, -0.0131, 0.0099], [14.9951, -0.0107, 2.9997], [14.951, -0.0355, 6.0408], [15.0057, 2.9871, 3.0065], [14.9853, 2.9961, 6.0065], [15.0007, 5.9983, 5.9912], [17.9795, -2.9686, 6.0082], [17.9969, 0.0133, 2.995], [17.9922, -0.0106, 5.9967], [17.9853, 2.987, 5.9861], [20.982, -0.0131, 5.9853], [10.6069, -10.6597, -1.3525], [4.5184, 1.4988, 1.519], [13.5005, -7.4958, 4.502], [13.5028, -4.478, 1.4977], [7.5012, -4.5024, 1.51], [7.467, -1.499, 1.4958], [7.508, -1.4918, 4.4909], [7.5159, 1.525, 1.4907], [7.494, 1.5178, 4.5049], [16.4898, -7.4957, 7.4913], [7.4381, 4.4783, 1.5281], [16.5152, -4.4879, 4.4767], [16.5165, -1.4959, 1.5208], [10.5088, -4.4737, 1.49], [10.4889, -4.5023, 4.4977], [10.5019, -1.4925, 1.4969], [10.5031, -1.4991, 4.5319], [10.4799, 1.4987, 7.4805], [10.5121, 1.4711, 1.4868], [10.5082, 1.525, 4.4829], [10.4963, 1.5026, 10.4956], [10.5898, 7.4796, 1.4089], [10.4708, 4.4783, 4.5606], [19.4941, -4.4779, 7.4891], [11.2825, 5.2295, 0.7162], [19.471, -1.4959, 4.4753], [13.5163, -4.5075, 4.4847], [13.42, -4.4249, 7.5719], [13.4943, -1.4949, 1.5003], [13.4921, -1.4898, 4.5088], [13.3642, -1.5676, 7.6276], [13.5021, 1.4972, 1.5186], [13.5065, 1.5036, 4.4889], [13.4974, 1.5063, 7.4945], [13.5124, 4.5453, 1.4991], [13.5001, 4.4769, 4.4868], [13.4944, 4.5155, 7.4975], [13.5051, 7.5025, 4.4358], [22.4964, -1.4938, 7.4885], [16.5072, -4.5076, 7.4755], [16.4904, -1.4955, 4.5015], [16.4831, -1.4898, 7.4997], [16.4793, 1.5103, 1.51], [16.4819, 1.4823, 4.5099], [16.5029, 1.5036, 7.4853], [16.4915, 4.4641, 4.5004], [16.505, 4.4769, 7.4917], [16.5562, 7.5025, 7.4868], [19.4915, -1.4949, 7.4976], [19.4819, 1.5102, 4.5125], [19.4733, 1.4973, 7.4898], [19.4926, 4.5451, 7.4794], [22.5156, 1.4711, 7.4692]]}}}}, "for reference, copper's vacancy, calculated alike": {"migration barrier, eV": {"r²SCAN": 0.81, "PBEsol": 0.82, "RPBE": 0.69}, "activation energy, with its formation, eV": {"r²SCAN": 1.96, "PBEsol": 2.07, "RPBE": 1.68}}, "doubts": ["Some of these results are doubtful; see the notes after them."], "notes_on_the_results": {"doubts": ["Among the single defects, which set the chemical potentials: The search found other magnetic states, lower by up to 0.22 eV in r²SCAN and 0.08 eV in RPBE. Their energies are used, but their structures weren't relaxed again. r²SCAN tends to overstate metals' magnetism."]}, "run_times": ["r²SCAN relaxation of the crystal, and its stresses in each functional, in our DFT code (2 atoms): 35 s on 16 vCPUs (AMD EPYC).", "r²SCAN relaxation in our DFT code, 10 runs (107 to 108 atoms): 8 to 14 s each on one H200.", "r²SCAN single point, with a search for lower electronic states, in our DFT code, 18 runs (107 to 108 atoms): 30 to 46 s each on one H200.", "PBEsol single point, with a search for lower electronic states, in our DFT code, 18 runs (107 to 108 atoms): 12 to 20 s each on one H200.", "RPBE single point, with a search for lower electronic states, in our DFT code, 18 runs (107 to 108 atoms): 12 to 21 s each on one H200.", "r²SCAN vibrations in our DFT code, 4 runs (107 to 108 atoms): 9 to 364 s each on one H200.", "search for forms and paths on a learned potential (107 atoms): 1,086 s on 16 vCPUs (AMD EPYC).", "r²SCAN single points on proposed structures in our DFT code, 4 runs (107 atoms): 9 to 16 s each on one H200.", "r²SCAN climbing-image elastic band in our DFT code, 13 runs (107 atoms): 22 to 40 s each on one H200."]}